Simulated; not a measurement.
{"reaction": "MoHCp(CO)2 + Si2H6 → MoH(SiH3)2Cp(CO)2", "what": "Oxidative addition in the gas: the metal inserts into the Si–SiH3 bond of Si2H6.", "abbreviations": {"Cp": "cyclopentadienyl, C5H5"}, "about": "One reaction of two uncharged molecules in the gas. The first is a precursor for atomic layer or chemical vapour deposition, a fragment of one or the product of its earlier exchanges, and the other a co-reactant, etchant, by-product or radical that it may meet. Such reactions run where doses overlap, and are only analogues of those on a surface. The reaction was listed by rule, so the same pair may react faster in another way, and its molecules may never have been made. Each is taken as a monomer, though some, such as BH3 and many of Al's, dimerise. Formulas show which atoms are joined, and no multiple bonds.", "method": {"program": "PySCF 2.15.1, in Gaussian basis sets with density fitting. Elements beyond Kr have scalar-relativistic core potentials, and lighter ones no relativity.", "search": "The learned potential OrbMol-v2 searched each molecule's shapes, conformers and spins. It sought the path from random guesses with the bonds half made, and by drawing the free molecules together, and followed each saddle down on both sides. Isomers of one complex are taken to interconvert freely.", "structures": "The lowest few forms of each molecule and the lowest path's saddles were relaxed in ωB97X-D3(BJ), in def2-TZVP with def2-SVP on C and H. So were that path's intermediates, and the reactants' complex and the deepest one where the potential binds them by over 34 kJ/mol, in one whole spin. That functional also gave the harmonic vibrations (by finite differences), the dipoles, the Mayer bond orders and the Hirshfeld charges, whose free atoms are spherical, spin-restricted Hartree–Fock ones.", "energies": "Single points on those structures in def2-TZVPD, with no counterpoise correction. ωB97M-V is the main method, and each molecule has the spin that is lowest in it. Open shells are unrestricted, and so is a singlet saddle, pair's complex or molecule with a partly filled d shell, where ωB97X-D3(BJ) finds that lower. Those states were tested for stability only in that functional, from which the others start. The d⁰ molecules of Cr, Ru and Os were tested too, unless a doubt says otherwise, but are taken as open shells only where all four functionals prefer that by 8 kJ/mol or more, since exact exchange favours it. Other singlet molecules are restricted and untested. r²SCAN has no exact exchange, and usually puts barriers too low. Spin–orbit coupling is left out, but for the levels of free O, OH and halogen atoms, which are from separate first-order PBE0 runs in our DFT code.", "thermal_terms": "Ideal gases at 1 bar, of rigid rotors with unscaled harmonic vibrations, each in one conformer. The entropy of modes under about 100 cm⁻¹ is damped by Grimme's formula. All the methods share these terms.", "rates": "Transition-state theory from the free reactants over each saddle, with Eckart's tunnelling. That is in series with their meeting, as hard spheres 5 Å across, and with the products' parting, by detailed balance with such a meeting (or for a single product, with its falling apart at kT/h). They're forward rates, in the limit of high pressure, with any complex in a steady state. An error of 10 kJ/mol changes one eightfold at 300 °C. The shared entropies' error can be tenfold too, and isn't in the spread."}, "known_errors": ["Against measurements on small molecules, ωB97M-V missed three of our five marks. Its reaction enthalpies are off by 7 kJ/mol on average (8%) in 27 cases with no transition metal, which passed, and by 20 (24%) in 14 with one, which missed. Its 16 rates of abstraction are off threefold on average, which passed. Its 12 other rates are off twentyfold, and their changes between like cases by 106%, which missed. The worst are its only two of transition metals: Ti(NMe2)4 with NH3 is ten million times too slow, for no known reason, and Fe(CO)4 with H2, which changes spin, 20,000 times too fast. Its 20 activation energies are off by 7 kJ/mol (42%), which missed. In that order CCSD(T), which lacks that Ti case, is off by 6%, 16%, elevenfold, eightfold and 21%. Four more cases have no calculated rate. Nearly all the rates are of silanes and germanes, and none is of Mo, W, Ru, Rh or Ir, nor of an exchange between centres, a silylation, an addition to an oxo or a transfer of O.", "In 47 random cases with a rate, most of them small, a separate search from other random starts gave one over ten times higher in 1 (2%), by 300,000 times, and over ten times lower in 2.", "DFT refines only the potential's lowest saddle for a stage, unless that fails. "], "molecules": {"MoHCp(CO)2": {"spin": "singlet", "other_spins_over_it_kJ_mol": {"triplet": {"ωB97M-V": 9.6, "PW6B95-D3(BJ)": 25.3, "PBE0-D3(BJ)": 18.6, "r²SCAN-D4": 17.5}}, "charges_e": ["Mo +0.36"], "dipole_D": 3.51, "symmetry_number": 1}, "Si2H6": {"spin": "singlet", "reacting_bonds": ["Si–Si 2.33 Å, order 0.95"], "charges_e": ["Si +0.20"], "dipole_D": 0.0, "symmetry_number": 6}, "MoH(SiH3)2Cp(CO)2": {"spin": "singlet", "reacting_bonds": ["Mo–Si 2.52 Å, order 0.83", "Mo–Si 2.52 Å, order 0.80"], "charges_e": ["Mo +0.25"], "dipole_D": 4.49, "symmetry_number": 1}}, "the_parted_bond_in_the_product": "Si–Si 2.95 Å, order 0.14", "reaction_enthalpy_at_298_K_kJ_mol": {"ωB97M-V": -170.5, "PW6B95-D3(BJ)": -165.7, "PBE0-D3(BJ)": -171.2, "r²SCAN-D4": -155.2, "range": "16.0 kJ/mol, 10% of their mean size", "signs": "agree"}, "of_which_zero_point_kJ_mol": 10.7, "reaction_entropy_at_298_K_J_mol_K": -176.1, "ωB97M-V_reaction_free_energy_at_1_bar_kJ_mol": {"100 °C": -104.4, "200 °C": -86.3, "300 °C": -68.4, "400 °C": -50.5}, "paths": [{"whole_spin": "singlet", "tries": 176, "path": "The lowest found. A lower one may exist.", "stages": [{"saddle_between": "the reactants' complex and the product, by descents in DFT", "imaginary_mode_cm-1": "408i", "enthalpy_over_the_free_reactants_at_298_K_kJ_mol": {"ωB97M-V": -34.7, "PW6B95-D3(BJ)": -45.1, "PBE0-D3(BJ)": -46.0, "r²SCAN-D4": -40.2, "range": "11.3 kJ/mol, 27% of their mean size", "signs": "agree"}, "of_which_zero_point_kJ_mol": 7.5, "entropy_at_298_K_J_mol_K": -179.2, "parting": ["Si–Si 2.37 Å, order 0.80"], "forming": ["Mo–Si 3.02 Å, order 0.26", "Mo–Si 2.81 Å, order 0.34"], "charge_on_the_first_reactants_atoms_e": 0.06, "structure_Å": "Mo 0.00 0.00 0.00; C -2.25 -0.42 0.52; H -2.59 -0.86 1.46; C -2.23 0.96 0.20; H -2.50 1.77 0.88; C -1.77 1.12 -1.13; H -1.64 2.06 -1.66; C -1.53 -0.19 -1.66; H -1.21 -0.41 -2.68; C -1.83 -1.14 -0.64; H -1.81 -2.23 -0.76; C 0.57 -1.46 1.24; O 0.87 -2.35 1.89; C 1.25 -0.90 -1.16; O 1.95 -1.45 -1.90; H 0.93 1.14 -0.86; Si 2.82 0.64 0.88; H 3.11 -0.78 1.21; H 3.75 1.40 1.80; H 3.26 1.01 -0.47; Si 1.02 1.75 1.94; H 1.32 3.18 1.69; H 1.22 1.41 3.37; H -0.43 1.56 1.68"}], "lowest_complexes_found": [{"what": "the reactants' complex", "enthalpy_over_the_free_reactants_at_298_K_kJ_mol": {"ωB97M-V": -138.4, "PW6B95-D3(BJ)": -144.0, "PBE0-D3(BJ)": -157.0, "r²SCAN-D4": -147.2, "range": "18.6 kJ/mol, 13% of their mean size", "signs": "agree"}, "entropy_at_298_K_J_mol_K": -169.7, "parting": ["Si–Si 2.34 Å, order 0.92"], "forming": ["Mo–Si 3.99 Å, order 0.03", "Mo–Si 2.53 Å, order 0.67"], "other_bonds_between_the_two": ["Mo–H 1.72 Å, order 0.53", "C–H 1.91 Å, order 0.14", "H–Si 1.91 Å, order 0.24"], "charge_on_the_first_reactants_atoms_e": 0.15}]}], "rates": {"°C": [100, 200, 300, 400], "log10_rate_constant_cm3_per_molecule_and_s": {"ωB97M-V": [-11.0, -11.8, -12.3, -12.7], "PW6B95-D3(BJ)": [-9.8, -10.7, -11.4, -11.9], "PBE0-D3(BJ)": [-9.7, -10.6, -11.3, -11.8], "r²SCAN-D4": [-10.3, -11.2, -11.8, -12.3], "range": [1.3, 1.2, 1.0, 0.9]}, "ωB97M-V_log10_chance_per_collision": [-1.5, -2.4, -2.9, -3.3], "ωB97M-V_limited_at_300_°C_by": "a saddle", "ωB97M-V_tunnelling_factor_at_the_highest_saddle": [1.0, 1.0, 1.0, 1.0]}, "doubts": ["A single product has to lose its energy in collisions, so at a reactor's low pressure the rate can be far lower, or the product may fall apart in another way.", "Some of these results are doubtful; see the notes after them."], "notes_on_the_results": {"doubts": ["Its highest saddle lies below the free reactants in electronic energy, where transition-state theory overstates the rate. No barrier was sought on the way into the complex before it."]}, "run_times": ["search over shapes, conformers and spins, with the learned potential OrbMol-v2, 3 runs (8 to 24 atoms): 16 to 213 s each on 4 vCPUs (AMD EPYC, Intel Xeon).", "ωB97X-D3(BJ) relaxations and vibrations, and single points in four functionals, in PySCF (16 atoms): 6,035 s on 8 vCPUs (AMD EPYC).", "ωB97X-D3(BJ) relaxations and vibrations, and single points in four functionals, in PySCF (8 atoms): 60 s on 4 vCPUs (AMD EPYC).", "ωB97X-D3(BJ) relaxations and vibrations, and single points in four functionals, in PySCF, 2 runs (24 atoms): 5,181 to 5,701 s each on 16 vCPUs (AMD EPYC).", "search for a reaction's path, with the learned potential OrbMol-v2, 2 runs (24 atoms): 1,240 to 1,879 s each on 16 vCPUs (AMD EPYC).", "ωB97X-D3(BJ) saddle search and vibrations, and single points in four functionals, in PySCF (24 atoms): 6,002 s on 16 vCPUs (AMD EPYC).", "ωB97X-D3(BJ) relaxation of a complex, its vibrations, and single points in four functionals, in PySCF (24 atoms): 3,610 s on 16 vCPUs (Intel Xeon)."]}